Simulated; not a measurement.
{"material": "Pnma GdGaO₃(100) on Pca2₁ ZrO₂(110)", "family": "junctions of semiconductors and insulators", "design": {"substrate": "ZrO2 Pca2_1", "film": "GdGaO3", "fit": 1}, "method": "One abrupt interface between two stoichiometric slabs in vacuum, at 0 K, with the film strained to the substrate. Indices are on the axes of each space group's standard setting. Each crystal was relaxed beforehand in r²SCAN+rVV10 in VASP. The learned potential PET-MAD ranked its faces and endings, and with D3 chose the arrangement, and but for magnetic metals and some other magnets set the film's thinning and inner displacements and each slab's far face, which DFT holds as they are. r²SCAN+rVV10 in our DFT code (PAW, 480 eV, dipole correction) relaxed up to 6 Å on each side of the interface, and the same atoms of each slab alone, for up to three pairs of endings. The values are those of the pair with the highest work of separation less the cost of its two cuts, which is the potential's less what the bare slabs gain in DFT. Band edges are those of the unstrained bulk crystals in HSE06, plus any spin–orbit shift from r²SCAN in VASP, lined up by the atoms' potentials in each slab's middle, and followed to the interface along any field there.", "check_against_measurements": {"summary": "The valence offsets were compared with published measurements on 103 pairs, whatever face was measured, and the conduction offsets on 40, many of them derived from measured gaps. They were 0.91 and 0.93 eV off (root mean square). Half of the valence offsets were within 0.38 eV, but 19 missed by over 1 eV, and the worst by 3.9 eV. Sorted afterwards, those with a face that is said to be made neutral by a partly filled plane, or with a warning of a field, did no better than predicting no change, and those with a gap of over 6 eV were about 1.2 eV off. The work and the dipole are unchecked. About a fifth of the library was added after this comparison: most of its magnets, ordered alloys and semimetals, every crystal of over 24 atoms, and those with Pr, Nd or a noble gas.", "properties": {"valence offset": {"bar": "missed, with a mean error in a change of 0.92 eV, against a bar of 0.35 and 1.76 for predicting no change", "least_change_taken_as_resolved": "0.95 eV"}, "conduction offset": {"bar": "missed, with a mean error in a change of 0.70 eV, against a bar of 0.35 and 1.42 for predicting no change", "least_change_taken_as_resolved": "0.95 eV"}}}, "known_limit": "Where our DFT code holds a lanthanide's 4f shell in the core, it uses pslibrary's PAW files with an added f projector. That projector was set by agreement with VASP, so a repeat in VASP isn't wholly independent.", "warnings": ["The 4f electrons of Gd are held in the core, as for a trivalent atom, by pslibrary's PAW files with an added f projector that was set by agreement with VASP.", "Nothing tests how far the two crystals would react in time, or whether this interface could be grown. Other faces, endings or oxygen contents can give very different values."], "caution": "Some of these results are doubtful; see the notes after them.", "substrate": {"formula": "ZrO2", "space_group": "Pca2_1", "lattice_lengths_A": [5.272, 5.064, 5.085], "face": "(110)", "cells_in_the_ending": 1, "outer_planes_before_relaxing": "O, Zr₂O at 0.6 Å, O₂ at 0.9 Å, ZrO₃ at 2.4 Å", "on_the_relaxed_bare_face": "each element's outermost atom lies at a depth of 0.0 Å for O and 0.8 Å for Zr", "hse06_gap_eV": 5.5, "r2scan_rvv10_gap_without_spin_orbit_coupling_eV": 4.39, "spin_orbit_coupling_included": true, "bare_ionisation_energy_eV": 7.05, "bare_electron_affinity_eV": 1.55}, "film": {"formula": "GdGaO3", "space_group": "Pnma", "lattice_lengths_A": [5.528, 7.578, 5.285], "face": "(100)", "cells_in_the_ending": 1, "outer_planes_before_relaxing": "O₂, GdO at 0.8 Å, Ga₂O at 1.2 Å, Gd at 1.5 Å", "on_the_relaxed_bare_face": "each element's outermost atom lies at a depth of 0.0 Å for O, 0.4 Å for Gd and 1.0 Å for Ga", "note": "The lattice lengths are the unstrained crystal's, and the bare levels the strained film's.", "hse06_gap_eV": 5.82, "r2scan_rvv10_gap_without_spin_orbit_coupling_eV": 4.77, "spin_orbit_coupling_included": true, "bare_ionisation_energy_eV": 7.72, "bare_electron_affinity_eV": 1.9}, "fit": "1 cell of GdGaO₃(100) on 1 of ZrO₂(110), with [001] along [001], in 37.2 Å² and 130 atoms; the film is strained by −3.5% and −3.8% in the plane and +3.6% along its normal", "values": {"valence_offset_eV": 0.3, "conduction_offset_eV": 0.62, "work_of_separation_J_per_m2": 2.46, "shortest_distance_across_A": 2.02, "interface_dipole_eV": 0.97, "alignment": "staggered (type II), with the lower conduction edge in ZrO₂ and the higher valence edge in GdGaO₃"}, "standard_errors": {"work_of_separation_J_per_m2": 0.11, "valence_offset_eV": 0.54, "conduction_offset_eV": 0.54, "interface_dipole_eV": 0.49, "shortest_distance_across_A": 0.03}, "definitions": {"valence_offset_eV": "The film's valence edge less the substrate's.", "conduction_offset_eV": "The film's conduction edge less the substrate's.", "work_of_separation_J_per_m2": "The energy to part the interface into two relaxed slabs, with the film still strained.", "shortest_distance_across_A": "The shortest distance between an atom of the substrate and one of the film.", "interface_dipole_eV": "How far joining raises the film's levels against the substrate's, from where a common vacuum level puts them.", "standard_errors": "Rough allowances for tied endings, a field in a slab, charge in r²SCAN's bands or a semimetal's gap on the k-mesh. They aren't statistical, and leave out the method's own error."}, "search": ["the learned potential PET-MAD, with D3's dispersion, relaxed 32 placings of 2 pairs of endings, and has a work of separation of 2.52 J/m² for this one", "ZrO₂ ends, before relaxing and in one cell of its face, in O, Zr₂O at 0.6 Å, O₂ at 0.9 Å, ZrO₃ at 2.4 Å", "GdGaO₃ ends, before relaxing and in one cell of its face, in O₂, GdO at 0.8 Å, Ga₂O at 1.2 Å, Gd at 1.5 Å", "the potential has no spin, and was given Y in place of Gd"], "other_endings": ["in the same DFT with ZrO₂ ending in ZrO₃, Zr at 0.4 Å, O at 0.9 Å, O at 1.3 Å, which ranks 0.07 J/m² behind: valence offset −0.78 eV, conduction offset −0.46 eV, dipole −0.02 eV and work of separation 2.25 J/m², with a bare ionisation energy of 6.96 eV for ZrO₂ and O–Zr nearest across (its joined cell's furthest atom, of O, moved 0.45 Å)", "another pair of endings ties with the first, in this ranking or in the potential's alone, so its values could have come first"], "bonding": "shortest distance across 2.02 Å (Ga–O, the film's atom first); contacts within 1.17 times their covalent radii and 0.7 Å of both atoms' shortest: Ga–O 2.7 per nm² at 2.02 Å, O–Zr 5.4 per nm² at 2.06–2.07 Å, Gd–O 5.4 per nm² at 2.36–2.42 Å", "structure": {"cell_A": [[5.085, 0.0, 0.0], [0.0, 7.31, 0.0], [0.0, 0.0, 51.2]], "symbols": "O Zr Zr O O O O O O Zr Zr O O Zr Zr O O O O O O Zr Zr O O Zr Zr O O O O O O Zr Zr O O Zr Zr O O O O O O Zr Zr O O Zr Zr O O O O O O Zr Zr O O O Gd O Ga Ga O Gd O O O O Gd O Ga Ga O Gd O O O O Gd O Ga Ga O Gd O O O O Gd O Ga Ga O Gd O O O O Gd O Ga Ga O Gd O O O O Gd O Ga Ga O Gd O O O O Gd O Ga Ga O Gd O O", "substrate_atoms": 60, "positions_from_the_learned_potential_A": [[2.82, 5.51, 6.54], [2.35, 3.63, 7.31], [2.62, 7.28, 7.48], [1.37, 1.67, 7.43], [0.57, 4.38, 7.57], [3.85, 1.58, 7.41], [1.24, 6.84, 8.93], [3.16, 4.06, 9.01], [3.82, 6.77, 9.11], [0.02, 1.34, 9.05], [0.01, 5.06, 9.37], [0.66, 3.09, 9.89], [3.21, 1.62, 10.26], [2.52, 6.98, 10.85], [2.53, 3.38, 10.98], [1.27, 5.25, 11.08], [0.7, 0.7, 11.15], [3.81, 5.1, 11.2], [1.27, 3.08, 12.62], [3.25, 0.18, 12.65], [3.81, 2.94, 12.74], [0.01, 4.8, 12.87], [0.01, 1.26, 12.99], [0.71, 6.6, 13.51], [3.25, 5.1, 13.96], [2.55, 3.13, 14.47], [2.55, 6.9, 14.6], [1.27, 1.45, 14.72], [0.71, 4.2, 14.82], [3.81, 1.31, 14.85], [1.27, 6.58, 16.27], [3.25, 3.69, 16.3], [3.81, 6.45, 16.39], [0.01, 0.99, 16.52], [0.01, 4.77, 16.65], [0.71, 2.8, 17.16], [3.25, 1.3, 17.61], [2.55, 6.64, 18.12], [2.55, 3.1, 18.25], [1.27, 4.95, 18.37], [0.71, 0.4, 18.47], [3.81, 4.82, 18.5], [1.27, 2.81, 19.92], [3.24, 7.14, 19.95], [3.8, 2.72, 20.07], [0.04, 4.49, 20.16], [5.05, 0.97, 20.26], [0.7, 6.31, 20.74], [3.48, 4.82, 21.63], [2.59, 2.83, 21.85], [2.42, 6.7, 21.95], [1.23, 1.21, 21.97], [0.89, 3.97, 22.18], [3.78, 1.04, 22.04], [0.96, 6.39, 23.48], [3.65, 2.99, 23.68], [3.52, 6.5, 23.64], [4.99, 0.8, 23.77], [4.64, 4.86, 23.55], [1.36, 1.7, 24.9], [2.35, 1.17, 44.65], [2.35, 4.51, 44.66], [3.13, 6.49, 44.13], [0.1, 2.84, 44.08], [0.75, 4.55, 43.67], [0.74, 1.12, 43.67], [0.85, 6.49, 43.82], [3.13, 2.84, 43.44], [4.16, 0.63, 42.64], [4.17, 5.05, 42.64], [1.57, 1.36, 41.95], [1.57, 4.31, 41.95], [0.48, 6.49, 41.37], [3.72, 2.84, 41.15], [3.19, 4.65, 40.93], [3.19, 1.02, 40.93], [2.65, 6.49, 40.75], [0.74, 2.84, 40.45], [4.75, 0.62, 39.79], [4.75, 5.05, 39.79], [2.21, 1.41, 39.18], [2.21, 4.26, 39.19], [3.3, 6.49, 38.5], [0.12, 2.84, 38.24], [0.64, 4.66, 38.06], [0.64, 1.01, 38.06], [1.16, 6.49, 37.89], [3.07, 2.84, 37.62], [4.16, 0.61, 36.94], [4.16, 5.06, 36.94], [1.61, 1.41, 36.32], [1.61, 4.26, 36.32], [0.53, 6.49, 35.64], [3.71, 2.84, 35.38], [3.18, 4.66, 35.2], [3.18, 1.01, 35.2], [2.66, 6.49, 35.02], [0.75, 2.84, 34.76], [4.76, 0.61, 34.08], [4.76, 5.06, 34.08], [2.21, 1.41, 33.46], [2.21, 4.26, 33.46], [3.3, 6.49, 32.78], [0.12, 2.84, 32.51], [0.64, 4.66, 32.33], [0.64, 1.01, 32.34], [1.16, 6.49, 32.16], [3.07, 2.84, 31.9], [4.16, 0.61, 31.21], [4.16, 5.06, 31.21], [1.63, 1.37, 30.6], [1.62, 4.28, 30.59], [0.55, 6.52, 29.95], [3.71, 2.84, 29.7], [3.18, 4.67, 29.46], [3.2, 1.01, 29.43], [2.64, 6.49, 29.22], [0.76, 2.8, 29.06], [4.81, 0.63, 28.42], [4.78, 5.07, 28.48], [2.27, 1.42, 27.71], [2.29, 4.26, 27.63], [3.28, 6.5, 26.98], [0.08, 2.87, 26.95], [0.59, 4.74, 26.86], [0.68, 1.02, 26.65], [1.19, 6.48, 26.46], [3.11, 2.78, 25.99], [4.11, 0.78, 25.65], [4.26, 4.85, 25.58]], "relaxed_positions_A": [[2.82, 5.51, 6.54], [2.35, 3.63, 7.31], [2.62, 7.28, 7.48], [1.37, 1.67, 7.43], [0.57, 4.38, 7.57], [3.85, 1.58, 7.41], [1.24, 6.84, 8.93], [3.16, 4.06, 9.01], [3.82, 6.77, 9.11], [0.02, 1.34, 9.05], [0.01, 5.06, 9.37], [0.66, 3.09, 9.89], [3.21, 1.62, 10.26], [2.52, 6.98, 10.85], [2.53, 3.38, 10.98], [1.27, 5.25, 11.08], [0.7, 0.7, 11.15], [3.81, 5.1, 11.2], [1.27, 3.08, 12.62], [3.25, 0.18, 12.65], [3.81, 2.94, 12.74], [0.01, 4.8, 12.87], [0.01, 1.26, 12.99], [0.71, 6.6, 13.51], [3.25, 5.1, 13.96], [2.55, 3.13, 14.47], [2.55, 6.9, 14.6], [1.27, 1.45, 14.72], [0.71, 4.2, 14.82], [3.81, 1.31, 14.85], [1.27, 6.58, 16.27], [3.25, 3.69, 16.3], [3.81, 6.45, 16.39], [0.01, 0.99, 16.52], [0.01, 4.77, 16.65], [0.71, 2.8, 17.16], [3.25, 1.3, 17.61], [2.55, 6.64, 18.12], [2.55, 3.1, 18.25], [1.27, 4.95, 18.37], [0.71, 0.4, 18.47], [3.81, 4.82, 18.5], [1.27, 2.81, 19.92], [3.23, 7.13, 19.95], [3.8, 2.72, 20.07], [0.04, 4.48, 20.17], [5.05, 0.97, 20.27], [0.69, 6.31, 20.74], [3.48, 4.82, 21.63], [2.58, 2.82, 21.85], [2.41, 6.7, 21.96], [1.23, 1.21, 21.97], [0.89, 3.97, 22.18], [3.78, 1.03, 22.03], [0.94, 6.38, 23.47], [3.63, 2.99, 23.67], [3.49, 6.49, 23.66], [4.98, 0.8, 23.79], [4.63, 4.86, 23.55], [1.36, 1.67, 24.89], [2.36, 1.17, 44.74], [2.36, 4.51, 44.74], [3.14, 6.5, 44.21], [0.11, 2.84, 44.17], [0.76, 4.56, 43.75], [0.75, 1.13, 43.75], [0.87, 6.5, 43.9], [3.14, 2.84, 43.53], [4.17, 0.63, 42.72], [4.18, 5.05, 42.72], [1.58, 1.37, 42.03], [1.58, 4.31, 42.03], [0.49, 6.49, 41.46], [3.73, 2.84, 41.23], [3.2, 4.65, 41.01], [3.2, 1.03, 41.01], [2.66, 6.49, 40.83], [0.75, 2.84, 40.53], [4.76, 0.62, 39.87], [4.76, 5.06, 39.87], [2.22, 1.41, 39.27], [2.23, 4.27, 39.27], [3.31, 6.49, 38.59], [0.13, 2.84, 38.33], [0.65, 4.67, 38.15], [0.65, 1.01, 38.15], [1.18, 6.49, 37.97], [3.08, 2.84, 37.71], [4.17, 0.61, 37.03], [4.17, 5.07, 37.03], [1.62, 1.41, 36.4], [1.62, 4.27, 36.41], [0.54, 6.49, 35.72], [3.72, 2.84, 35.46], [3.2, 4.67, 35.28], [3.2, 1.01, 35.28], [2.67, 6.49, 35.1], [0.76, 2.84, 34.84], [4.77, 0.61, 34.16], [4.77, 5.07, 34.16], [2.22, 1.41, 33.54], [2.23, 4.27, 33.54], [3.31, 6.49, 32.86], [0.13, 2.84, 32.6], [0.65, 4.67, 32.42], [0.65, 1.01, 32.42], [1.18, 6.49, 32.24], [3.08, 2.84, 31.98], [4.17, 0.61, 31.3], [4.17, 5.07, 31.3], [1.64, 1.36, 30.67], [1.62, 4.3, 30.66], [0.56, 6.51, 30.02], [3.7, 2.84, 29.73], [3.2, 4.67, 29.55], [3.21, 1.01, 29.51], [2.69, 6.49, 29.3], [0.78, 2.8, 29.11], [4.81, 0.65, 28.45], [4.78, 5.05, 28.51], [2.28, 1.39, 27.74], [2.29, 4.29, 27.68], [3.29, 6.5, 27.04], [0.13, 2.87, 26.93], [0.6, 4.74, 26.9], [0.68, 1.02, 26.68], [1.16, 6.48, 26.5], [3.1, 2.79, 26.02], [4.11, 0.79, 25.66], [4.28, 4.84, 25.59]], "largest_force_eV_per_A": 0.019}, "notes_on_the_results": {"warnings": ["In the slab of GdGaO₃, the elements' potentials have shifted from the bulk's by amounts that differ by 0.43 eV, and their mean places its edges.", "The crystals have begun to react or mix, and the values include that. These atoms have lost at least half of their shortest bonds to their own crystal, and are bonded to the other: 1 O of ZrO₂ (from Zr to Ga)."]}, "run_times": ["structure search with the learned potential PET-MAD and D3 (130 atoms): 330 s on 16 vCPUs (AMD EPYC).", "r²SCAN+rVV10 potentials and edges of a bulk crystal in our DFT code (12 atoms): 8 s on 16 vCPUs (Intel Xeon).", "HSE06 band edges of a bulk crystal in our DFT code (12 atoms): 8 s on 16 vCPUs (AMD EPYC).", "r²SCAN+rVV10 potentials and edges of a bulk crystal in our DFT code (20 atoms): 6 s on 16 vCPUs (AMD EPYC).", "HSE06 band edges of a bulk crystal in our DFT code (20 atoms): 21 s on 60 vCPUs (AMD EPYC).", "r²SCAN+rVV10 relaxation of a slab in our DFT code, 3 runs (70 to 130 atoms): 155 to 1,018 s each on 16 vCPUs (AMD EPYC, Intel Xeon).", "r²SCAN+rVV10 single point of a slab in our DFT code, 3 runs (70 to 130 atoms): 84 to 768 s each on 16 vCPUs (AMD EPYC, Intel Xeon).", "r²SCAN+rVV10 relaxation of a slab in our DFT code, 2 runs (60 atoms): 51 s each on 16 vCPUs (Intel Xeon).", "r²SCAN+rVV10 single point of a slab in our DFT code, 2 runs (60 atoms): 24 to 25 s each on 16 vCPUs (AMD EPYC)."]}